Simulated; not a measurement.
{"formula": "K4InO3", "space_group": "P-1", "property": "Bader charges", "method": {"name": "r²SCAN, with Bader's analysis of the density", "program": "our DFT code", "known_error": "In our tests on over 100 crystals, our DFT code's and VASP's mean charges of an element differed by 0.01 e in the median, and by about 0.3 e at most, in perchlorates, where our DFT code's match a calculation with all the electrons."}, "notes": ["A Bader charge is not an oxidation state: in a salt it's usually smaller, and in an alloy it also counts how the atoms share the space.", "Our own script averages the atoms' charges, and gives any maximum of the density on a bond between two like atoms of a non-metal or metalloid to those atoms.", "The remaining notes are on the crystal's structure and ground state.", "The gap of an oxide of Zn, Cd, In or tetravalent Sn in r²SCAN is often half the real one."], "structure": {"cell": {"a": 6.759, "b": 6.973, "c": 8.93, "alpha": 69.06, "beta": 82.29, "gamma": 60.71}, "sites": [["K", "2i", 0.0947, 0.4087, 0.1934], ["K", "2i", 0.2507, 0.9935, 0.0082], ["K", "2i", 0.2888, 0.1235, 0.6199], ["K", "2i", 0.2871, 0.7363, 0.4134], ["In", "2i", 0.3909, 0.5787, 0.8372], ["O", "2i", 0.0677, 0.8781, 0.7925], ["O", "2i", 0.3518, 0.3149, 0.8039], ["O", "2i", 0.4259, 0.3293, 0.3597]], "relaxed_in": "r²SCAN", "starting_structure": "a guess, made by putting other elements into another crystal's structure, and relaxing or resizing it with learned potentials"}, "values": {"mean_charges_e": {"K": 0.79, "In": 1.07, "O": -1.41}, "mean_basin_volumes_Å3": {"K": 21.6, "In": 21.5, "O": 20.7}}, "ground_state": {"method": "r²SCAN", "program": "our DFT code", "energy_above_hull_meV_per_atom": 5, "magnetic_order": "none"}, "run_times": {"this_property": ["Our DFT code, r²SCAN single point with Bader charges (16 atoms, 120 k-points): 17 s on 16 vCPUs (Intel Xeon)."]}}